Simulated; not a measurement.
{"material": "ZrO2 with Si on 12.5% of the cation sites, as a (111) film at 0% biaxial strain", "wanted": "its permittivity, stiffness and piezoelectric constants", "method": "Plane-wave PAW r²SCAN+rVV10 relaxations, in a cell of 96 sites, from starts that the learned potential PET-MAD proposed.", "no_result": "No stress-free polar phase was found for this composition, so there was no plane from which to strain a film.", "run_times": ["one phase's search with PET-MAD, and its r²SCAN+rVV10 relaxations, 3 runs (96 atoms): 681 to 745 s each on 4 vCPUs (AMD EPYC).", "one phase's search with PET-MAD, and its r²SCAN+rVV10 relaxations, 3 runs (96 atoms): 325 to 881 s each on 8 vCPUs (AMD EPYC)."]}